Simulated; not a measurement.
{"formula": "Hf2TaRh5", "space_group": "Pbam", "property": "plasma frequency and Fermi velocity", "method": {"name": "r²SCAN", "program": "The DFT code and BoltzTraP2 26.3.1", "known_error": "In our tests on 28 metals, its plasma frequencies missed the measured ones by 13% in the median and were mostly too high, most of all in the magnets Fe and FeSn, at 1.7 and 2.6 times the measured."}, "notes": ["BoltzTraP2 interpolated the bands from 368 irreducible k-points. The sums over the Fermi surface are at 300 K, without spin–orbit coupling. The plasma frequency is Drude's, unscreened. All electrons are taken to have one mean free path λ, which isn't calculated. Correlations that make electrons heavier are left out."], "values": {"plasma_frequency_eV": 2.78, "rms_fermi_velocity_1e5_m_per_s": 3.83, "resistivity_times_mean_free_path_1e-16_ohm_m2": 26.7, "lowest_plasma_frequency_eV": 2.47, "highest_plasma_frequency_eV": 3.14, "resistivity_times_mean_free_path_along_best_axis_1e-16_ohm_m2": 21.7, "resistivity_times_mean_free_path_along_worst_axis_1e-16_ohm_m2": 33.6}, "structure": {"cell": {"a": 5.542, "b": 10.814, "c": 4.236}, "sites": [["Hf", "4g", 0.1616, 0.3544, 0], ["Ta", "2b", 0, 0, 0.5], ["Rh", "2d", 0, 0.5, 0.5], ["Rh", "4g", 0.1815, 0.1036, 0], ["Rh", "4h", 0.093, 0.7619, 0.5]], "relaxed_in": "r²SCAN", "starting_structure": "a guess, made by putting other elements into another crystal's structure, and relaxing or resizing it with learned potentials"}, "ground_state": {"method": "r²SCAN", "program": "dft", "energy_above_hull_meV_per_atom": 0, "magnetic_order": "none"}, "notes_on_the_results": {"notes": ["The plasma frequency is 3.14 eV along b, 2.70 along c and 2.47 along a, with a root mean square of 2.78. On their own k-mesh, these sums have 0.32 states per eV and atom at the Fermi level.", "The resistivity times λ is 21.7 × 10⁻¹⁶ Ω m² along b, 27.2 along c and 33.6 along a, with a harmonic mean of 26.7."]}, "run_times": {"this_property": ["r²SCAN single point with band energies, 5 runs (16 atoms, 180 k-points): from 22 s (bands at 64 k-points) to 77 s (bands at 320 k-points) on 16 vCPUs, summing to 3.2 min.", "BoltzTraP2, band interpolation and Boltzmann transport, 3 runs (16 atoms, 8 bands): from 3 s (64 irreducible k-points) to 3 s (368 irreducible k-points) on 4 vCPUs (Intel Xeon), summing to 9 s.", "Together these used 52 vCPU-minutes."]}}